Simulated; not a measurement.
{"material": "P4₂/mnm RuIn₃(001) on Pca2₁ HfO₂(100)", "family": "junctions of semiconductors and insulators", "design": {"substrate": "HfO2 Pca2_1", "film": "RuIn3", "fit": 1}, "method": "One abrupt interface between two stoichiometric slabs in vacuum, at 0 K, with the film strained to the substrate. Indices are on the axes of each space group's standard setting. Each crystal was relaxed beforehand in r²SCAN+rVV10 in VASP. The learned potential PET-MAD ranked its faces and endings, and with D3 chose the arrangement, and but for magnetic metals and some other magnets set the film's thinning and inner displacements and each slab's far face, which DFT holds as they are. r²SCAN+rVV10 in our DFT code (PAW, 480 eV, dipole correction) relaxed up to 6 Å on each side of the interface, and the same atoms of each slab alone, for up to three pairs of endings. The values are those of the pair with the highest work of separation less the cost of its two cuts, which is the potential's less what the bare slabs gain in DFT. Band edges are those of the unstrained bulk crystals in HSE06, plus any spin–orbit shift from r²SCAN in VASP, lined up by the atoms' potentials in each slab's middle, and followed to the interface along any field there.", "check_against_measurements": {"summary": "The valence offsets were compared with published measurements on 103 pairs, whatever face was measured, and the conduction offsets on 40, many of them derived from measured gaps. They were 0.91 and 0.93 eV off (root mean square). Half of the valence offsets were within 0.38 eV, but 19 missed by over 1 eV, and the worst by 3.9 eV. Sorted afterwards, those with a face that is said to be made neutral by a partly filled plane, or with a warning of a field, did no better than predicting no change, and those with a gap of over 6 eV were about 1.2 eV off. The work and the dipole are unchecked. About a fifth of the library was added after this comparison: most of its magnets, ordered alloys and semimetals, every crystal of over 24 atoms, and those with Pr, Nd or a noble gas.", "properties": {"valence offset": {"bar": "missed, with a mean error in a change of 0.92 eV, against a bar of 0.35 and 1.76 for predicting no change", "least_change_taken_as_resolved": "0.95 eV"}, "conduction offset": {"bar": "missed, with a mean error in a change of 0.70 eV, against a bar of 0.35 and 1.42 for predicting no change", "least_change_taken_as_resolved": "0.95 eV"}}}, "warnings": ["Nothing tests how far the two crystals would react in time, or whether this interface could be grown. Other faces, endings or oxygen contents can give very different values."], "caution": "Some of these results are doubtful; see the notes after them.", "substrate": {"formula": "HfO2", "space_group": "Pca2_1", "lattice_lengths_A": [5.223, 5.015, 5.037], "face": "(100)", "cells_in_the_ending": 1, "outer_planes_before_relaxing": "O, O at 0.5 Å, Hf at 1.1 Å, Hf at 1.4 Å (the cut goes through a plane of O₂, and leaves it partly filled, with O)", "on_the_relaxed_bare_face": "each element's outermost atom lies at a depth of 0.0 Å for O and 0.9 Å for Hf", "hse06_gap_eV": 6.04, "r2scan_rvv10_gap_without_spin_orbit_coupling_eV": 4.95, "spin_orbit_coupling_included": true, "bare_ionisation_energy_eV": 8.8, "bare_electron_affinity_eV": 2.76}, "film": {"formula": "RuIn3", "space_group": "P4_2/mnm", "lattice_lengths_A": [7.008, 7.008, 7.279], "face": "(001)", "cells_in_the_ending": 1, "outer_planes_before_relaxing": "In₂, Ru₂In₂ at 1.9 Å (the cut goes through a plane of In₄, and leaves it partly filled, with In₂)", "on_the_relaxed_bare_face": "each element's outermost atom lies at a depth of 0.0 Å for In and 1.5 Å for Ru", "note": "The lattice lengths are the unstrained crystal's, and the bare levels the strained film's.", "hse06_gap_eV": 0.56, "r2scan_rvv10_gap_without_spin_orbit_coupling_eV": 0.38, "spin_orbit_coupling_included": true, "bare_ionisation_energy_eV": 4.31, "bare_electron_affinity_eV": 3.75}, "fit": "1 cell of RuIn₃(001) on 2 of HfO₂(100), with [010] along [011], in 50.5 Å² and 140 atoms; the film is strained by +1.7% and +1.2% in the plane and −1.3% along its normal", "values": {"valence_offset_eV": 4.5, "conduction_offset_eV": -0.98, "work_of_separation_J_per_m2": 0.66, "shortest_distance_across_A": 2.25, "interface_dipole_eV": 0.0, "alignment": "straddling (type I), with the lower conduction edge in RuIn₃ and the higher valence edge in RuIn₃"}, "standard_errors": {}, "definitions": {"valence_offset_eV": "The film's valence edge less the substrate's.", "conduction_offset_eV": "The film's conduction edge less the substrate's.", "work_of_separation_J_per_m2": "The energy to part the interface into two relaxed slabs, with the film still strained.", "shortest_distance_across_A": "The shortest distance between an atom of the substrate and one of the film.", "interface_dipole_eV": "How far joining raises the film's levels against the substrate's, from where a common vacuum level puts them."}, "search": ["the learned potential PET-MAD, with D3's dispersion, relaxed 48 placings of 2 pairs of endings, and has a work of separation of 0.87 J/m² for this one", "HfO₂ ends, before relaxing and in one cell of its face, in O, O at 0.5 Å, Hf at 1.1 Å, Hf at 1.4 Å (the cut goes through a plane of O₂, and leaves it partly filled, with O)", "RuIn₃ ends, before relaxing and in one cell of its face, in In₂, Ru₂In₂ at 1.9 Å (the cut goes through a plane of In₄, and leaves it partly filled, with In₂)"], "other_endings": ["in the same DFT with RuIn₃ ending in another arrangement of the same planes, which ranks 0.28 J/m² behind: valence offset +4.63 eV, conduction offset −0.85 eV, dipole +0.23 eV and work of separation 0.50 J/m², with a bare ionisation energy of 4.40 eV for RuIn₃ and In–O nearest across (its joined cell's furthest atom, of O, moved 0.57 Å; less sure, for a field in a slab, next to no gap in the joined cell and states deep in a bare slab's gap)"], "bonding": "shortest distance across 2.25 Å (In–O, the film's atom first); contacts within 1.17 times their covalent radii and 0.7 Å of both atoms' shortest: In–O 4.0 per nm² at 2.25–2.36 Å, In–Hf 4.0 per nm² at 3.13–3.21 Å", "structure": {"cell_A": [[5.015, 5.037, 0.0], [-5.015, 5.037, 0.0], [0.0, 0.0, 57.6]], "symbols": "O O Hf Hf O O O O Hf Hf O O O O Hf Hf O O O O Hf Hf O O O O Hf Hf O O O O Hf Hf O O O O Hf Hf O O O O Hf Hf O O O O Hf Hf O O O O Hf Hf O O O O Hf Hf O O O O Hf Hf O O O O Hf Hf O O O O Hf Hf O O In In Ru Ru In In In In In In Ru Ru In In In In In In Ru Ru In In In In In In Ru Ru In In In In In In Ru Ru In In In In In In Ru Ru In In In In In In Ru Ru In In In In", "substrate_atoms": 84, "positions_from_the_learned_potential_A": [[0.01, 8.85, 6.62], [-2.55, 6.16, 6.81], [1.2, 2.53, 7.56], [-1.22, 4.99, 7.74], [2.72, 3.43, 8.42], [0.08, 1.29, 8.67], [0.11, 3.79, 9.21], [-2.28, 5.88, 9.55], [-1.2, 7.55, 10.15], [-3.84, 5.01, 10.47], [2.18, 3.27, 11.04], [-0.18, 6.3, 11.46], [-0.19, 8.81, 11.77], [-2.87, 5.73, 12.26], [1.17, 2.52, 12.78], [-1.17, 5.04, 13.12], [2.87, 3.21, 13.63], [0.2, 1.26, 14.17], [0.2, 3.78, 14.33], [-2.15, 5.73, 14.87], [-1.17, 7.56, 15.39], [-3.85, 5.04, 15.73], [2.15, 3.21, 16.25], [-0.2, 6.3, 16.78], [-0.2, 8.82, 16.94], [-2.87, 5.73, 17.48], [1.17, 2.52, 18.0], [-1.17, 5.04, 18.34], [2.87, 3.21, 18.86], [0.19, 1.26, 19.39], [0.19, 3.78, 19.64], [-2.18, 5.78, 20.13], [-1.2, 7.55, 20.6], [-3.86, 5.05, 20.95], [2.21, 3.31, 21.55], [-0.14, 6.33, 21.94], [-0.17, 8.83, 22.38], [-2.82, 5.9, 22.8], [1.18, 2.52, 23.29], [-1.17, 5.1, 23.47], [2.44, 3.66, 24.28], [-0.26, 1.58, 24.53], [0.01, 3.82, 6.62], [2.46, 6.16, 6.81], [1.2, 7.57, 7.56], [3.79, 4.99, 7.74], [-2.29, 3.43, 8.42], [0.08, 6.32, 8.67], [0.11, 8.83, 9.21], [2.74, 5.88, 9.55], [-1.2, 2.52, 10.15], [1.18, 5.01, 10.47], [-2.84, 3.27, 11.04], [-0.18, 1.26, 11.46], [-0.19, 3.77, 11.77], [2.15, 5.73, 12.26], [1.17, 7.56, 12.78], [3.85, 5.04, 13.12], [-2.15, 3.21, 13.63], [0.2, 6.3, 14.17], [0.2, 8.82, 14.33], [2.87, 5.73, 14.87], [-1.17, 2.52, 15.39], [1.17, 5.04, 15.73], [-2.87, 3.21, 16.25], [-0.2, 1.26, 16.78], [-0.2, 3.78, 16.94], [2.15, 5.73, 17.48], [1.17, 7.56, 18.0], [3.85, 5.04, 18.34], [-2.15, 3.21, 18.86], [0.18, 6.3, 19.39], [0.19, 8.82, 19.64], [2.84, 5.78, 20.1], [-1.19, 2.5, 20.63], [1.18, 5.05, 20.94], [-2.79, 3.34, 21.58], [-0.15, 1.27, 21.95], [-0.14, 3.81, 22.33], [2.25, 5.91, 22.74], [1.18, 7.52, 23.3], [3.8, 5.01, 23.6], [-2.29, 3.56, 24.29], [0.01, 6.27, 24.5], [2.48, 4.11, 50.83], [-1.4, 1.99, 50.98], [0.32, 3.42, 49.46], [-2.86, 3.43, 49.29], [0.75, 6.24, 49.64], [-3.75, 5.91, 49.67], [-1.33, 5.03, 47.81], [-1.33, 1.85, 47.76], [2.14, 3.45, 47.58], [0.19, 8.54, 47.6], [3.68, 5.03, 45.88], [-1.33, 6.91, 45.88], [1.17, 5.97, 45.94], [-3.83, 5.97, 45.92], [0.22, 8.47, 44.22], [2.13, 3.46, 44.22], [-1.34, 1.89, 44.03], [-1.33, 5.0, 44.03], [0.23, 3.43, 42.33], [-2.9, 3.46, 42.33], [1.18, 5.97, 42.33], [-3.84, 5.97, 42.33], [-1.33, 5.0, 40.63], [-1.34, 1.89, 40.63], [2.14, 3.46, 40.44], [0.22, 8.47, 40.43], [3.7, 5.02, 38.74], [-1.35, 6.91, 38.74], [1.17, 5.96, 38.73], [-3.84, 5.97, 38.74], [0.22, 8.47, 37.04], [2.13, 3.46, 37.04], [-1.34, 1.89, 36.84], [-1.33, 5.0, 36.85], [0.23, 3.43, 35.14], [-2.9, 3.46, 35.15], [1.18, 5.97, 35.15], [-3.84, 5.97, 35.14], [-1.33, 5.0, 33.45], [-1.34, 1.89, 33.45], [2.14, 3.46, 33.25], [0.22, 8.47, 33.25], [3.68, 5.01, 31.6], [-1.33, 6.91, 31.6], [1.17, 5.97, 31.54], [-3.84, 5.97, 31.54], [0.18, 8.47, 29.84], [2.14, 3.48, 29.88], [-1.37, 1.82, 29.68], [-1.35, 5.05, 29.67], [0.18, 3.43, 28.22], [-2.95, 3.41, 28.06], [1.12, 5.89, 27.76], [-3.74, 6.08, 27.93], [-1.2, 2.8, 26.12], [0.46, 8.8, 26.05]], "relaxed_positions_A": [[0.01, 8.85, 6.62], [-2.55, 6.16, 6.81], [1.2, 2.53, 7.56], [-1.22, 4.99, 7.74], [2.72, 3.43, 8.42], [0.08, 1.29, 8.67], [0.11, 3.79, 9.21], [-2.28, 5.88, 9.55], [-1.2, 7.55, 10.15], [-3.84, 5.01, 10.47], [2.18, 3.27, 11.04], [-0.18, 6.3, 11.46], [-0.19, 8.81, 11.77], [-2.87, 5.73, 12.26], [1.17, 2.52, 12.78], [-1.17, 5.04, 13.12], [2.87, 3.21, 13.63], [0.2, 1.26, 14.17], [0.2, 3.78, 14.33], [-2.15, 5.73, 14.87], [-1.17, 7.56, 15.39], [-3.85, 5.04, 15.73], [2.15, 3.21, 16.25], [-0.2, 6.3, 16.78], [-0.2, 8.82, 16.94], [-2.87, 5.73, 17.48], [1.17, 2.52, 18.0], [-1.17, 5.04, 18.34], [2.87, 3.21, 18.86], [0.2, 1.25, 19.35], [0.19, 3.78, 19.62], [-2.17, 5.76, 20.1], [-1.17, 7.55, 20.62], [-3.83, 5.03, 20.95], [2.2, 3.25, 21.52], [-0.17, 6.28, 21.92], [-0.18, 8.79, 22.31], [-2.82, 5.84, 22.78], [1.16, 2.45, 23.31], [-1.17, 5.05, 23.51], [2.44, 3.58, 24.25], [-0.25, 1.46, 24.5], [0.01, 3.82, 6.62], [2.46, 6.16, 6.81], [1.2, 7.57, 7.56], [3.79, 4.99, 7.74], [-2.29, 3.43, 8.42], [0.08, 6.32, 8.67], [0.11, 8.83, 9.21], [2.74, 5.88, 9.55], [-1.2, 2.52, 10.15], [1.18, 5.01, 10.47], [-2.84, 3.27, 11.04], [-0.18, 1.26, 11.46], [-0.19, 3.77, 11.77], [2.15, 5.73, 12.26], [1.17, 7.56, 12.78], [3.85, 5.04, 13.12], [-2.15, 3.21, 13.63], [0.2, 6.3, 14.17], [0.2, 8.82, 14.33], [2.87, 5.73, 14.87], [-1.17, 2.52, 15.39], [1.17, 5.04, 15.73], [-2.87, 3.21, 16.25], [-0.2, 1.26, 16.78], [-0.2, 3.78, 16.94], [2.15, 5.73, 17.48], [1.17, 7.56, 18.0], [3.85, 5.04, 18.34], [-2.15, 3.21, 18.86], [0.2, 6.29, 19.36], [0.19, 8.82, 19.61], [2.85, 5.75, 20.08], [-1.18, 2.49, 20.64], [1.2, 5.02, 20.97], [-2.82, 3.29, 21.53], [-0.14, 1.23, 21.91], [-0.14, 3.77, 22.33], [2.24, 5.86, 22.72], [1.16, 7.49, 23.32], [3.8, 4.92, 23.59], [-2.31, 3.49, 24.22], [0.01, 6.26, 24.49], [2.49, 4.22, 50.82], [-1.38, 2.1, 50.97], [0.34, 3.53, 49.44], [-2.84, 3.54, 49.27], [0.77, 6.36, 49.62], [-3.73, 6.02, 49.65], [-1.31, 5.15, 47.79], [-1.31, 1.97, 47.75], [2.16, 3.57, 47.57], [0.21, 8.66, 47.58], [3.7, 5.15, 45.86], [-1.31, 7.03, 45.86], [1.18, 6.08, 45.92], [-3.81, 6.09, 45.9], [0.24, 8.59, 44.21], [2.15, 3.57, 44.2], [-1.32, 2.01, 44.01], [-1.31, 5.12, 44.01], [0.25, 3.55, 42.31], [-2.88, 3.58, 42.31], [1.19, 6.08, 42.32], [-3.83, 6.08, 42.31], [-1.31, 5.12, 40.61], [-1.33, 2.01, 40.61], [2.15, 3.57, 40.42], [0.24, 8.59, 40.41], [3.72, 5.14, 38.72], [-1.33, 7.03, 38.72], [1.19, 6.07, 38.72], [-3.82, 6.09, 38.73], [0.24, 8.59, 37.03], [2.15, 3.57, 37.02], [-1.32, 2.01, 36.83], [-1.31, 5.12, 36.83], [0.25, 3.55, 35.13], [-2.88, 3.58, 35.13], [1.19, 6.08, 35.13], [-3.83, 6.08, 35.13], [-1.31, 5.12, 33.43], [-1.33, 2.01, 33.43], [2.15, 3.57, 33.24], [0.24, 8.59, 33.23], [3.7, 5.14, 31.55], [-1.32, 7.05, 31.56], [1.16, 6.05, 31.53], [-3.8, 6.07, 31.56], [0.21, 8.6, 29.82], [2.17, 3.59, 29.84], [-1.32, 1.97, 29.73], [-1.33, 5.22, 29.62], [0.13, 3.57, 28.16], [-2.86, 3.54, 28.0], [1.24, 5.96, 27.7], [-3.7, 6.23, 27.88], [-1.2, 2.68, 26.13], [0.45, 8.78, 26.07]], "largest_force_eV_per_A": 0.05}, "notes_on_the_results": {"warnings": ["HfO₂'s bare levels, and so the dipole, are those of its partly filled plane, and may be far from a real surface's. So may the line-up, where the crystals hardly bond.", "Alone, the slab of RuIn₃ has states deep in its gap, as a face that isn't fully reconstructed does. Its bare levels, the dipole and the work may therefore be far from a real surface's, and so may the line-up where the crystals hardly bond.", "The joined cell has next to no gap in r²SCAN, so the offsets depend on how the states there are filled."]}, "run_times": ["structure search with the learned potential PET-MAD and D3 (140 atoms): 259 s on 16 vCPUs (Intel Xeon).", "r²SCAN+rVV10 potentials and edges of a bulk crystal in our DFT code, 2 runs (12 to 16 atoms): 7 to 10 s each on 16 vCPUs (AMD EPYC, Intel Xeon).", "HSE06 band edges of a bulk crystal in our DFT code (12 atoms): 11 s on 16 vCPUs (AMD EPYC).", "HSE06 band edges of a bulk crystal in our DFT code (16 atoms): 5 s on 60 vCPUs (AMD EPYC).", "r²SCAN+rVV10 relaxation of a slab in our DFT code, 5 runs (56 to 140 atoms): 49 to 501 s each on 16 vCPUs (AMD EPYC, Intel Xeon).", "r²SCAN+rVV10 single point of a slab in our DFT code, 5 runs (56 to 140 atoms): 70 to 399 s each on 16 vCPUs (AMD EPYC, Intel Xeon)."]}